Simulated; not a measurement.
{"property": "segregation of a dopant, solute or vacancy to a planar fault", "host": "AlN", "host_structure": "zinc-blende", "fault": "intrinsic stacking fault on (1 1 1)", "guest": "Be on a site of Al, at a charge of −1", "series": ["Guests on sites of Al at the intrinsic stacking fault on (1 1 1) in zinc-blende AlN"], "definition": "A segregation energy is that of the cell with the guest at a site, less that with it at the reference, 12.9 Å from the fault's middle. A negative one means that the fault binds the guest. The cell has a uniform background of opposite charge, and no free carriers. The record is for this charge alone, which needn't be the stable one. The fault is polar: in r²SCAN an electron's potential energy steps by +0.516 eV across it, as the height rises towards the cation face. So a negative guest lies 0.516 eV higher anywhere above the fault, until free carriers screen the step. Its energies are shifted to count from the crystal on the other side, with the repeated cell's own field taken out. Every method takes r²SCAN's step, so they agree more than they otherwise would. ", "method": "r²SCAN in VASP 6.6.1, with plane waves and PAW, in a fixed periodic cell of 264 sites, in which the faults lie 28 Å apart and the guest 10.7 Å from its images. The learned potential PET-MAD, which knows no charge, relaxed 24 starts, with the guest or its neighbours pushed off each site. r²SCAN relaxed every atom, from each ideal site, shaken and without symmetry. It took the PAW files N, Al and Be, and our own optimiser moved the atoms. Any Bader charges are critic2's, on VASP's grid, and any moments are within the PAW spheres. The plane waves had a cutoff of 500 eV, with Gaussian smearing of 0.01 eV, and energies are taken to zero width. The k-mesh was 2×2×1, shifted off Γ. Each final structure was run with and without spin, unless it had closed shells and a gap of over 0.4 eV, and the lower state kept. HSE06 and PBEsol repeated the main sites as single points on r²SCAN's structures, at 500 and 500 eV. The structures were scaled by 1.002 for PBEsol, which brings the pure host to that functional's own volume. HSE06 began from r²SCAN's spin, at the one k-point (¼, ¼, ¼) and with a coarser grid for the orbitals, and its energies add r²SCAN's change from those to its own mesh and grid. There is no spin–orbit coupling, and no vibration or temperature. Neighbours are listed out to 2.31 Å, or to 1.22 times the nearest one's distance if that is more. The clean fault's and the perfect crystal's values are from smaller cells, with their own meshes and cutoffs. VASP's warning BRMIX is harmless where it comes from starting a charged cell with neutral atoms' densities.", "known_errors": "No segregation energy has been checked against a measurement. Wider or longer cells moved ten guests' energies by 0.003 eV (3%) on average, and at most by 0.019. A search with about three times the starts, and harder shakes, changed one of 32 cases drawn at random by over 0.01 eV: an interstitial H, by 0.08. None of those guests had a lone pair. Any checks and tests that are quoted were made in another program, our DFT code, on like cells. On 33 cases in semiconductors, the two programs' segregation energies differed on average by 0.005 eV (2%) in r²SCAN and 0.004 (2%) in HSE06, and at most by 0.04 of 1.5 eV.", "segregation_energy_on_the_site_nearest_the_fault's_middle_eV": {"r2SCAN": 0.235, "HSE06": 0.234, "PBEsol": 0.233}, "agreement": "The methods agree on the sign. They span 0.002, or 1% of their mean size.", "lowest_site_near_the_fault": {"height_ang": -4.71, "segregation_energy_eV": {"r2SCAN": -0.001, "HSE06": 0.0, "PBEsol": 0.007}}, "sites": [{"height_ang": 0.31, "segregation_energy_eV": {"r2SCAN": 0.235, "HSE06": 0.234, "PBEsol": 0.233}, "r2SCAN": {"without_the_guest": {"stacking": "hexagonal", "neighbours_ang": "4 N at 1.887"}, "neighbours_ang": "1 N at 1.810, 3 N at 1.841", "move_off_the_site_ang": 0.03, "bader_charge_e": 1.7, "gap_on_a_mesh_that_misses_the_band_edges_eV": 3.68}}, {"height_ang": -2.19, "segregation_energy_eV": {"r2SCAN": 0.018, "HSE06": 0.018, "PBEsol": 0.024}, "r2SCAN": {"without_the_guest": {"stacking": "hexagonal", "neighbours_ang": "1 N at 1.884, 3 N at 1.890"}, "neighbours_ang": "1 N at 1.824, 3 N at 1.842", "move_off_the_site_ang": 0.01, "bader_charge_e": 1.7, "gap_on_a_mesh_that_misses_the_band_edges_eV": 3.85}}, {"height_ang": 2.81, "segregation_energy_eV": {"r2SCAN": 0.471}, "r2SCAN": {"without_the_guest": {"stacking": "cubic", "neighbours_ang": "3 N at 1.887, 1 N at 1.895"}, "neighbours_ang": "4 N at 1.837", "move_off_the_site_ang": 0.02, "bader_charge_e": 1.7, "gap_on_a_mesh_that_misses_the_band_edges_eV": 3.52}}, {"height_ang": -4.71, "segregation_energy_eV": {"r2SCAN": -0.001, "HSE06": 0.0, "PBEsol": 0.007}, "r2SCAN": {"without_the_guest": {"stacking": "cubic", "neighbours_ang": "4 N at 1.891"}, "neighbours_ang": "3 N at 1.837, 1 N at 1.855", "move_off_the_site_ang": 0.0, "bader_charge_e": 1.7, "gap_on_a_mesh_that_misses_the_band_edges_eV": 3.91}}, {"height_ang": -12.28, "segregation_energy_eV": {"r2SCAN": 0.001}, "r2SCAN": {"without_the_guest": {"stacking": "cubic", "neighbours_ang": "4 N at 1.891"}, "neighbours_ang": "3 N at 1.838, 1 N at 1.851", "move_off_the_site_ang": 0.0, "bader_charge_e": 1.7, "gap_on_a_mesh_that_misses_the_band_edges_eV": 3.93}}, {"height_ang": 12.9, "role": "the reference", "stands_at_eV": 0.516, "r2SCAN": {"without_the_guest": {"stacking": "cubic", "neighbours_ang": "4 N at 1.891"}, "neighbours_ang": "3 N at 1.839, 1 N at 1.849", "move_off_the_site_ang": 0.0, "bader_charge_e": 1.7, "gap_on_a_mesh_that_misses_the_band_edges_eV": 3.79}}], "clean_fault_r2SCAN": {"energy_mJ_per_m2": -166, "expansion_along_the_normal_ang": -0.045, "volume_for_each_site_ang3": 10.4}, "perfect_crystal_r2SCAN": {"space_group": "F-43m (216)", "unstrained_cell_to_which_the_indices_refer": {"a_ang": 4.368, "b_ang": 4.368, "c_ang": 4.368, "alpha": 90.0, "beta": 90.0, "gamma": 90.0}, "bulk_modulus_at_fixed_shape_and_sites_GPa": 212, "unstrained_gap_on_its_own_denser_mesh_eV": 3.94}, "structures_r2SCAN": {"about": "The atoms are those nearest the guest, in Å from it, with z along the fault's normal.", "cell_ang": [[9.265, -5.349, 0.0], [0.0, 10.698, 0.0], [0.0, 0.0, 27.693]], "at_a_height_of_0.31_ang": ["Be 0.000 0.000 0.000", "N 0.001 -0.001 1.810", "N 1.501 -0.867 -0.616", "N -0.001 1.734 -0.617", "N -1.503 -0.867 -0.617", "Al -1.518 -0.877 2.432", "Al 0.000 1.753 2.432", "Al 1.519 -0.877 2.432", "Al 1.520 -0.878 -2.477", "Al -0.003 1.758 -2.477", "Al -1.525 -0.879 -2.477", "Al 3.045 -0.001 -0.025", "Al 1.523 -2.637 -0.025", "Al 1.521 2.639 -0.025", "Al -1.523 2.639 -0.025", "Al -1.526 -2.637 -0.025", "Al -3.047 -0.001 -0.025", "N -0.003 0.000 -3.167"], "at_the_reference": ["Be 0.000 0.000 0.000", "N 0.000 -1.735 -0.606", "N 1.503 0.869 -0.606", "N -1.503 0.869 -0.606", "N 0.000 0.001 1.849", "Al 1.526 0.881 -2.471", "Al -1.526 0.881 -2.471", "Al 0.000 -1.762 -2.472", "Al -1.517 -0.875 2.481", "Al 1.517 -0.875 2.481", "Al 0.000 1.753 2.481", "Al -1.519 -2.639 -0.003", "Al 1.519 -2.639 -0.002", "Al 1.527 2.636 -0.003", "Al 3.046 0.005 -0.003", "Al -3.046 0.005 -0.003", "Al -1.527 2.636 -0.003"]}, "run_times": ["r²SCAN relaxation of the perfect crystal, in VASP (2 atoms): 113 s on 16 vCPUs (Intel Xeon).", "r²SCAN relaxation of a fault, with single points of it and of the perfect crystal, in VASP, 2 runs (22 to 40 atoms): 637 to 1,898 s each on 32 vCPUs (AMD EPYC, Intel Xeon).", "a search of a guest's sites and forms on the learned potential PET-MAD (264 atoms): 166 s on 16 vCPUs (AMD EPYC).", "r²SCAN runs of the wide cell without a guest, in VASP, 2 runs (264 atoms): 898 to 8,122 s each on 32 vCPUs (AMD EPYC, Intel Xeon).", "r²SCAN relaxation and single point of a guest at one site, in VASP, 6 runs (264 atoms): 3,445 to 8,294 s each on 32 vCPUs (AMD EPYC, Intel Xeon).", "HSE06 single points on r²SCAN's structures, in VASP, 4 runs (264 atoms): 3,080 to 3,900 s each on 32 vCPUs (AMD EPYC).", "PBEsol search for the perfect crystal's volume, in VASP (2 atoms): 26 s on 16 vCPUs (AMD EPYC).", "PBEsol single points on r²SCAN's structures, in VASP, 4 runs (264 atoms): 426 to 685 s each on 32 vCPUs (AMD EPYC, Intel Xeon)."]}